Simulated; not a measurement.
{"series": "Adsorption of the methylchlorosilanes on amorphous Al₂O₃ with 7.2 OH per nm²", "what_changes": "the number of Cl", "about": "These values are gathered from the members' own records, and the series may have further members that aren't given here. A pair of members is compared in the methods that have both. The methods disagree on it if two put it in opposite orders, each by more than any stated margin, and it's otherwise too close to tell if one is within that margin. Signs are counted likewise. A percentage is null where the mean size is within the margin. Agreement between methods doesn't show that they're right.", "quantities": [{"quantity": "adsorption energy, in eV", "methods_and_checks": ["Plane-wave PAW DFT, with one adsorbate in a periodic slab's cell. A learned potential proposed the poses, r²SCAN+rVV10 relaxed the best, and the other functionals took its lowest structure, which they relaxed again on metals and left as it was elsewhere, so another form may be lower in them. Each value is for the lowest structure found in which the adsorbate stays whole, counted from the clean slab and the free adsorbate, and is negative for binding. A member that reacted in every start, or in effect in its lowest structure, is missing. Reactions weren't searched for and no barrier was calculated, so a member with no remark on a lower product may be only metastable too. Members can also differ in their cell, as each one's coverage shows, and unlike surfaces in their slab's thickness and in how fully they're ended."], "members": [{"member": "SiMe4", "note": "0.9 per nm²; no bond to the surface; counted from a metastable form of the clean slab; its class is unchecked against measurements", "r²SCAN+rVV10": -0.56, "rev-vdW-DF2": -0.49, "RPBE-D3": -0.57, "HSE06-D3": -0.69, "ωB97M-V": -0.6}, {"member": "SiMe3Cl", "note": "0.9 per nm²; hydrogen-bonded; counted from a metastable form of the clean slab; the search also met a lower product of a reaction, at -1.61 eV in r²SCAN+rVV10; its class is unchecked against measurements", "r²SCAN+rVV10": -0.71, "rev-vdW-DF2": -0.62, "RPBE-D3": -0.68, "HSE06-D3": -0.84, "ωB97M-V": -0.77}, {"member": "SiMe2Cl2", "note": "0.9 per nm²; Si bonded to the surface's O at 1.75 Å, hydrogen-bonded; counted from a metastable form of the clean slab; the search also met a lower product of a reaction, at -1.46 eV in r²SCAN+rVV10; its class is unchecked against measurements", "r²SCAN+rVV10": -0.95, "rev-vdW-DF2": -0.81, "RPBE-D3": -0.8, "HSE06-D3": -1.0, "ωB97M-V": -0.95}, {"member": "SiMeCl3", "note": "0.9 per nm²; Si bonded to the surface's O at 1.73 Å, hydrogen-bonded, with 1 O–H bond of the slab opened; counted from a metastable form of the clean slab; the search also met a lower product of a reaction, at -1.89 eV in r²SCAN+rVV10; its class is unchecked against measurements", "r²SCAN+rVV10": -0.84, "rev-vdW-DF2": -0.62, "RPBE-D3": -0.52, "HSE06-D3": -0.96, "ωB97M-V": -0.91}, {"member": "SiCl4", "note": "0.9 per nm²; Si bonded to the surface's O at 1.73 Å, hydrogen-bonded, with 1 O–H bond of the slab opened, reaching below the outermost atoms; counted from a metastable form of the clean slab; its class is unchecked against measurements", "r²SCAN+rVV10": -0.85, "rev-vdW-DF2": -0.63, "RPBE-D3": -0.49, "HSE06-D3": -0.99, "ωB97M-V": -0.95}], "agreement": {"margin": 0.05, "all methods": {"on_each_member's_sign": {"agree": 5, "disagree": 0}, "on_each_pair's_order": {"agree": 3, "disagree": 3, "too_close_to_tell": 4}}, "rev-vdW-DF2 against r²SCAN+rVV10": {"on_each_member's_sign": {"agree": 5, "disagree": 0}, "on_each_pair's_order": {"agree": 7, "disagree": 0, "too_close_to_tell": 3}, "mean_difference": 0.148, "mean_absolute_difference_as_percent_of_the_mean_size": 18.9, "mean_absolute_difference_in_changes_between_members_as_percent_of_their_mean_size": 46.7}, "RPBE-D3 against r²SCAN+rVV10": {"on_each_member's_sign": {"agree": 5, "disagree": 0}, "on_each_pair's_order": {"agree": 5, "disagree": 3, "too_close_to_tell": 2}, "mean_difference": 0.17, "mean_absolute_difference_as_percent_of_the_mean_size": 22.3, "mean_absolute_difference_in_changes_between_members_as_percent_of_their_mean_size": 112.0}, "HSE06-D3 against r²SCAN+rVV10": {"on_each_member's_sign": {"agree": 5, "disagree": 0}, "on_each_pair's_order": {"agree": 7, "disagree": 0, "too_close_to_tell": 3}, "mean_difference": -0.114, "mean_absolute_difference_as_percent_of_the_mean_size": 14.6, "mean_absolute_difference_in_changes_between_members_as_percent_of_their_mean_size": 20.7}, "ωB97M-V against r²SCAN+rVV10": {"on_each_member's_sign": {"agree": 5, "disagree": 0}, "on_each_pair's_order": {"agree": 7, "disagree": 0, "too_close_to_tell": 3}, "mean_difference": -0.054, "mean_absolute_difference_as_percent_of_the_mean_size": 6.9, "mean_absolute_difference_in_changes_between_members_as_percent_of_their_mean_size": 25.0}}}]}